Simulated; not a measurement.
{"series": "Adsorption of WF6 on α-Al₂O₃(0001)", "what_changes": "how the surface is ended", "about": "These values are gathered from the members' own records, and the series may have further members that aren't given here. A pair of members is compared in the methods that have both. The methods disagree on it if two put it in opposite orders, each by more than any stated margin, and it's otherwise too close to tell if one is within that margin. Signs are counted likewise. A percentage is null where the mean size is within the margin. Agreement between methods doesn't show that they're right.", "quantities": [{"quantity": "adsorption energy, in eV", "methods_and_checks": ["Plane-wave PAW DFT, with one adsorbate in a periodic slab's cell. A learned potential proposed the poses, r²SCAN+rVV10 relaxed the best, and the other functionals took its lowest structure, which they relaxed again on metals and left as it was elsewhere, so another form may be lower in them. Each value is for the lowest structure found in which the adsorbate stays whole, counted from the clean slab and the free adsorbate, and is negative for binding. A member that reacted in every start, or in effect in its lowest structure, is missing. Reactions weren't searched for and no barrier was calculated, so a member with no remark on a lower product may be only metastable too. Members can also differ in their cell, as each one's coverage shows, and unlike surfaces in their slab's thickness and in how fully they're ended."], "members": [{"member": "bare α-Al₂O₃(0001)", "note": "0.7 per nm²; W bonded to the surface's O at 1.86 Å, with 1 W–F bond much stretched, with 1 Al–O bond of the slab opened; the search also met a lower product of a reaction, at -3.83 eV in r²SCAN+rVV10; its class is unchecked against measurements; its own record has a doubt", "r²SCAN+rVV10": -2.2, "rev-vdW-DF2": -1.85, "RPBE-D3": -1.67, "HSE06-D3": -2.06, "ωB97M-V": -2.13}, {"member": "chlorinated α-Al₂O₃(0001), with 5.1 terminal Cl and 5.1 bridging OH per nm²", "note": "0.7 per nm²; hydrogen-bonded; the search also met a lower product of a reaction, at -0.57 eV in r²SCAN+rVV10; its class is unchecked against measurements", "r²SCAN+rVV10": -0.26, "rev-vdW-DF2": -0.15, "RPBE-D3": -0.18, "HSE06-D3": -0.29, "ωB97M-V": -0.25}, {"member": "fluorinated α-Al₂O₃(0001), with 15.3 bridging F per nm²", "note": "0.7 per nm²; no bond to the surface; its class is unchecked against measurements", "r²SCAN+rVV10": -0.28, "rev-vdW-DF2": -0.19, "RPBE-D3": -0.26, "HSE06-D3": -0.35, "ωB97M-V": -0.27}, {"member": "fluorinated α-Al₂O₃(0001), with 5.1 terminal F and 5.1 bridging F per nm²", "note": "0.7 per nm²; W bonded to the surface's F at 2.19 Å; its class is unchecked against measurements", "r²SCAN+rVV10": -0.72, "rev-vdW-DF2": -0.36, "RPBE-D3": -0.1, "HSE06-D3": -0.58, "ωB97M-V": -0.65}, {"member": "hydroxylated α-Al₂O₃(0001), with 15.3 bridging OH per nm²", "note": "0.7 per nm²; W bonded to the surface's O at 1.83 Å, hydrogen-bonded, with 1 O–H bond of the slab opened; its class is unchecked against measurements", "r²SCAN+rVV10": -1.43, "rev-vdW-DF2": -1.19, "RPBE-D3": -0.93, "HSE06-D3": -1.39, "ωB97M-V": -1.35}, {"member": "hydroxylated α-Al₂O₃(0001), with 5.1 terminal OH and 5.1 bridging OH per nm²", "note": "0.7 per nm²; W bonded to the surface's O at 2.03 Å, hydrogen-bonded; the search also met a lower product of a reaction, at -1.58 eV in r²SCAN+rVV10; its class is unchecked against measurements", "r²SCAN+rVV10": -1.13, "rev-vdW-DF2": -0.8, "RPBE-D3": -0.59, "HSE06-D3": -1.04, "ωB97M-V": -1.07}], "agreement": {"margin": 0.05, "all methods": {"on_each_member's_sign": {"agree": 6, "disagree": 0}, "on_each_pair's_order": {"agree": 12, "disagree": 2, "too_close_to_tell": 1}}, "rev-vdW-DF2 against r²SCAN+rVV10": {"on_each_member's_sign": {"agree": 6, "disagree": 0}, "on_each_pair's_order": {"agree": 14, "disagree": 0, "too_close_to_tell": 1}, "mean_difference": 0.247, "mean_absolute_difference_as_percent_of_the_mean_size": 24.6, "mean_absolute_difference_in_changes_between_members_as_percent_of_their_mean_size": 15.9}, "RPBE-D3 against r²SCAN+rVV10": {"on_each_member's_sign": {"agree": 6, "disagree": 0}, "on_each_pair's_order": {"agree": 12, "disagree": 2, "too_close_to_tell": 1}, "mean_difference": 0.382, "mean_absolute_difference_as_percent_of_the_mean_size": 38.0, "mean_absolute_difference_in_changes_between_members_as_percent_of_their_mean_size": 32.5}, "HSE06-D3 against r²SCAN+rVV10": {"on_each_member's_sign": {"agree": 6, "disagree": 0}, "on_each_pair's_order": {"agree": 14, "disagree": 0, "too_close_to_tell": 1}, "mean_difference": 0.0517, "mean_absolute_difference_as_percent_of_the_mean_size": 8.5, "mean_absolute_difference_in_changes_between_members_as_percent_of_their_mean_size": 11.9}, "ωB97M-V against r²SCAN+rVV10": {"on_each_member's_sign": {"agree": 6, "disagree": 0}, "on_each_pair's_order": {"agree": 14, "disagree": 0, "too_close_to_tell": 1}, "mean_difference": 0.05, "mean_absolute_difference_as_percent_of_the_mean_size": 5.0, "mean_absolute_difference_in_changes_between_members_as_percent_of_their_mean_size": 4.0}}}]}